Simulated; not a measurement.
{"material": "I4/mmm WSi₂(110) on P6₃/mmc BN(0001)", "family": "metals on semiconductors and insulators", "design": {"substrate": "BN", "film": "WSi2", "fit": 1}, "method": "One abrupt interface between two stoichiometric slabs in vacuum, at 0 K, with the film strained to the substrate. Indices are on the axes of each space group's standard setting. Each crystal was relaxed beforehand in r²SCAN+rVV10 in VASP. The learned potential PET-MAD ranked its faces and endings, and with D3 chose the arrangement, and but for magnetic metals and some other magnets set the film's thinning and inner displacements and each slab's far face, which DFT holds as they are. r²SCAN+rVV10 in our DFT code (PAW, 480 eV, dipole correction) relaxed up to 6 Å on each side of the interface, and the same atoms of each slab alone, for up to three pairs of endings. The values are those of the pair with the highest work of separation less the cost of its two cuts, which is the potential's less what the bare slabs gain in DFT. Band edges are those of the unstrained bulk crystals in HSE06, plus any spin–orbit shift from r²SCAN in VASP, lined up by the atoms' potentials in each slab's middle, and followed to the interface along any field there.", "check_against_measurements": {"summary": "The barriers were compared with published measurements on 249 pairs, whatever face was measured and with a pair's two barriers related by its measured gap, and were 0.45 eV off for electrons and 0.53 for holes (root mean square), with the largest misses on wide gaps. Their differences between two substrates under one metal beat predicting none, though for electrons only narrowly without the gaps of over 5 eV, but those between two metals on one substrate didn't: they were 0.44 eV off against 0.38, though 70% of those measured at 0.2 eV or more had the right sign. The works were compared with those of 62 pairs, mostly from liquid drops on ceramics or glass and then raised by 28% (the median by which the solid metals' calculated surface energies exceed their liquids' measured surface tensions), and were 0.76 J/m² too high on average, most of all on nitrides, SiC and diamond, and their differences were worse than predicting none (1.04 against 0.54 J/m²). The dipole is unchecked. Where two metals' barriers were calculated to differ by 0.65 eV or more, the measured difference was typically a third of that, so a ranking of metals is the calculation's, and may not hold in real contacts. The 25 electron barriers that were calculated at 0.6 eV or less, with 1.5 eV or more for holes, were 0.5 eV too low on average. About a fifth of the library was added after this comparison: most of its magnets, ordered alloys and semimetals, every crystal of over 24 atoms, and those with Pr, Nd or a noble gas. Eleven electron barriers with those metals, seven of them Cr's, were then 0.77 eV off, or 0.43 without Cr on BN, which was 2.2 eV too low. Three more were stopped unfinished.", "properties": {"electron barrier": {"bar": "missed, with an error in a change of substrate of 0.63 eV, against a bar of 0.40 and 1.31 for predicting no change", "least_change_taken_as_resolved": "0.65 eV"}, "hole barrier": {"bar": "missed, with an error in a change of substrate of 0.80 eV, against a bar of 0.40 and 1.71 for predicting no change", "least_change_taken_as_resolved": "0.8 eV"}}, "failed": {"a barrier's change between two metals on one substrate": "an error of 0.44 eV, against a bar of 0.40 and 0.38 for predicting no change", "work of separation": "an error in a change of 1.04 J/m², against a bar of 0.45 and 0.54 for predicting no change"}}, "known_limit": "Against measurements of liquid metals on crystals with a gap, this method's works of separation did worse than predicting no change. They are those of ideal, clean faces, and can be many times the measured ones, above all on diamond, SiC and nitrides.", "warnings": ["Nothing tests how far the two crystals would react in time, or whether this interface could be grown. Other faces, endings or oxygen contents can give very different values."], "substrate": {"formula": "BN", "space_group": "P6_3/mmc", "lattice_lengths_A": [2.502, 2.502, 6.471], "face": "(0001)", "cells_in_the_ending": 1, "outer_planes_before_relaxing": "BN, BN at 3.2 Å", "on_the_relaxed_bare_face": "each element's outermost atom lies at a depth of 0.0 Å for B and 0.0 Å for N", "hse06_gap_eV": 5.52, "r2scan_rvv10_gap_without_spin_orbit_coupling_eV": 4.72, "spin_orbit_coupling_included": false, "bare_ionisation_energy_eV": 6.59, "bare_electron_affinity_eV": 1.07}, "film": {"formula": "WSi2", "space_group": "I4/mmm", "lattice_lengths_A": [3.204, 3.204, 7.795], "face": "(110)", "cells_in_the_ending": 1, "outer_planes_before_relaxing": "WSi₂, WSi₂ at 2.3 Å", "on_the_relaxed_bare_face": "each element's outermost atom lies at a depth of 0.0 Å for Si and 0.2 Å for W", "note": "The lattice lengths are the unstrained crystal's, and the bare levels the strained film's.", "bare_work_function_eV": 4.29}, "fit": "4 cells of WSi₂(110) on 13 of BN(0001), with [1-1-1] along [7-5-20], in 70.5 Å² and 228 atoms; the film is strained by +0.2% and −0.4% in the plane and +0.1% along its normal", "values": {"electron_barrier_eV": 2.58, "hole_barrier_eV": 2.94, "work_of_separation_J_per_m2": 0.45, "shortest_distance_across_A": 3.41, "interface_dipole_eV": 0.65}, "standard_errors": {}, "definitions": {"electron_barrier_eV": "The substrate's conduction edge less the Fermi level.", "hole_barrier_eV": "The Fermi level less the substrate's valence edge.", "work_of_separation_J_per_m2": "The energy to part the interface into two relaxed slabs, with the film still strained.", "shortest_distance_across_A": "The shortest distance between an atom of the substrate and one of the film.", "interface_dipole_eV": "How far joining raises the film's levels against the substrate's, from where a common vacuum level puts them."}, "search": ["the learned potential PET-MAD, with D3's dispersion, relaxed 32 placings, and has a work of separation of 0.51 J/m² for this one", "BN ends, before relaxing and in one cell of its face, in BN, BN at 3.2 Å", "WSi₂ ends, before relaxing and in one cell of its face, in WSi₂, WSi₂ at 2.3 Å"], "other_endings": [], "bonding": "shortest distance across 3.41 Å (Si–N, the film's atom first); contacts within 1.17 times their covalent radii and 0.7 Å of both atoms' shortest: none", "structure": {"cell_A": [[-2.502, 8.668, 0.0], [-6.256, -6.501, 0.0], [0.0, 0.0, 44.8]], "symbols": "B N B N B N B N B N B N B N B N B N B N B N B N B N B N B N B N B N B N B N B N B N B N B N B N B N B N B N B N B N B N B N B N B N B N B N B N B N B N B N B N B N B N B N B N B N B N B N B N B N B N B N B N B N B N B N B N B N B N B N B N B N B N B N B N B N B N B N B N B N B N B N B N B N B N B N B N B N B N W Si Si W Si Si W Si Si W Si Si W Si Si W Si Si W Si Si W Si Si W Si Si W Si Si W Si Si W Si Si W Si Si W Si Si W Si Si W Si Si W Si Si W Si Si W Si Si W Si Si W Si Si W Si Si W Si Si W Si Si", "substrate_atoms": 156, "positions_from_the_learned_potential_A": [[-4.99, -2.89, 6.79], [-3.74, -3.61, 6.79], [-3.76, -3.62, 10.11], [-5.01, -2.9, 10.11], [-5.0, -2.89, 13.48], [-3.75, -3.61, 13.48], [-3.75, -3.61, 16.71], [-5.0, -2.89, 16.71], [-5.01, -2.89, 20.06], [-3.76, -3.61, 20.06], [-3.77, -3.62, 23.31], [-5.03, -2.89, 23.34], [-6.24, -0.72, 6.79], [-4.99, -1.44, 6.79], [-5.01, -1.45, 10.11], [-6.27, -0.73, 10.11], [-6.26, -0.72, 13.48], [-5.0, -1.44, 13.48], [-5.0, -1.44, 16.71], [-6.26, -0.72, 16.71], [-6.26, -0.72, 20.06], [-5.01, -1.44, 20.06], [-5.02, -1.45, 23.33], [-6.28, -0.73, 23.3], [-7.49, 1.44, 6.79], [-6.24, 0.72, 6.79], [-6.27, 0.71, 10.11], [-7.52, 1.44, 10.11], [-7.51, 1.44, 13.48], [-6.26, 0.72, 13.48], [-6.26, 0.72, 16.71], [-7.51, 1.44, 16.71], [-7.51, 1.44, 20.06], [-6.26, 0.72, 20.05], [-6.28, 0.72, 23.29], [-7.53, 1.44, 23.27], [-3.74, -0.72, 6.79], [-2.49, -1.44, 6.79], [-2.51, -1.45, 10.11], [-3.76, -0.73, 10.11], [-3.75, -0.72, 13.48], [-2.5, -1.44, 13.48], [-2.5, -1.44, 16.71], [-3.75, -0.72, 16.71], [-3.76, -0.72, 20.06], [-2.51, -1.44, 20.06], [-2.52, -1.45, 23.31], [-3.77, -0.72, 23.29], [-4.99, 1.44, 6.79], [-3.74, 0.72, 6.79], [-3.76, 0.71, 10.11], [-5.01, 1.44, 10.11], [-5.0, 1.44, 13.48], [-3.75, 0.72, 13.48], [-3.75, 0.72, 16.71], [-5.0, 1.44, 16.71], [-5.01, 1.44, 20.06], [-3.76, 0.72, 20.06], [-3.77, 0.72, 23.3], [-5.02, 1.44, 23.28], [-6.24, 3.61, 6.79], [-4.99, 2.89, 6.79], [-5.01, 2.88, 10.11], [-6.27, 3.6, 10.11], [-6.26, 3.61, 13.48], [-5.0, 2.89, 13.48], [-5.0, 2.89, 16.71], [-6.26, 3.61, 16.71], [-6.26, 3.61, 20.06], [-5.01, 2.89, 20.06], [-5.02, 2.88, 23.28], [-6.27, 3.61, 23.27], [-2.49, 1.44, 6.79], [-1.23, 0.72, 6.79], [-1.26, 0.71, 10.11], [-2.51, 1.44, 10.11], [-2.5, 1.44, 13.48], [-1.25, 0.72, 13.48], [-1.25, 0.72, 16.71], [-2.5, 1.44, 16.71], [-2.51, 1.45, 20.06], [-1.26, 0.72, 20.06], [-1.27, 0.72, 23.33], [-2.52, 1.44, 23.34], [-3.74, 3.61, 6.79], [-2.49, 2.89, 6.79], [-2.51, 2.88, 10.11], [-3.76, 3.6, 10.11], [-3.75, 3.61, 13.48], [-2.5, 2.89, 13.48], [-2.5, 2.89, 16.71], [-3.75, 3.61, 16.71], [-3.76, 3.61, 20.06], [-2.51, 2.89, 20.06], [-2.53, 2.89, 23.33], [-3.77, 3.6, 23.28], [-4.99, 5.78, 6.79], [-3.74, 5.06, 6.79], [-3.76, 5.05, 10.11], [-5.01, 5.77, 10.11], [-5.0, 5.78, 13.48], [-3.75, 5.06, 13.48], [-3.75, 5.06, 16.71], [-5.0, 5.78, 16.71], [-5.01, 5.78, 20.06], [-3.76, 5.06, 20.06], [-3.78, 5.05, 23.32], [-5.03, 5.78, 23.3], [-6.24, -5.06, 6.79], [-7.49, 2.89, 6.79], [-7.52, 2.88, 10.11], [-6.27, -5.07, 10.11], [-6.26, -5.06, 13.48], [-7.51, 2.89, 13.48], [-7.51, 2.89, 16.71], [-6.26, -5.06, 16.71], [-6.26, -5.06, 20.06], [-7.51, 2.89, 20.06], [-7.53, 2.89, 23.28], [-6.27, -5.06, 23.29], [-1.23, 3.61, 6.79], [-6.24, -3.61, 6.79], [-6.27, -3.62, 10.11], [-1.26, 3.6, 10.11], [-1.25, 3.61, 13.48], [-6.26, -3.61, 13.48], [-6.26, -3.61, 16.71], [-1.25, 3.61, 16.71], [-1.26, 3.61, 20.06], [-6.26, -3.61, 20.06], [-6.28, -3.62, 23.33], [-1.27, 3.61, 23.33], [-2.49, 5.78, 6.79], [-7.49, -1.44, 6.79], [-7.52, -1.45, 10.11], [-2.51, 5.77, 10.11], [-2.5, 5.78, 13.48], [-7.51, -1.44, 13.48], [-7.51, -1.44, 16.71], [-2.5, 5.78, 16.71], [-2.51, 5.78, 20.06], [-7.51, -1.44, 20.06], [-7.52, -1.45, 23.33], [-2.52, 5.77, 23.34], [-1.23, -0.72, 6.79], [-2.49, 7.22, 6.79], [-2.51, 7.21, 10.11], [-1.26, -0.73, 10.11], [-1.25, -0.72, 13.48], [-2.5, 7.22, 13.48], [-2.5, 7.22, 16.71], [-1.25, -0.72, 16.71], [-1.26, -0.72, 20.06], [-2.51, 7.22, 20.06], [-2.52, 7.22, 23.31], [-1.27, -0.73, 23.3], [-4.73, 3.79, 37.85], [-4.13, -3.05, 38.01], [-2.84, 1.97, 38.01], [-1.92, 1.08, 35.65], [-3.8, 2.89, 35.73], [-5.68, 4.69, 35.73], [-4.74, 3.79, 33.45], [-4.12, -3.07, 33.45], [-2.86, 1.97, 33.45], [-1.92, 1.08, 31.21], [-3.8, 2.89, 31.2], [-5.67, 4.69, 31.2], [-4.74, 3.79, 29.0], [-4.11, -3.08, 28.94], [-2.86, 1.99, 28.93], [-6.3, 2.17, 26.83], [-3.82, 2.91, 26.65], [-5.65, 4.68, 26.66], [-3.48, -0.55, 37.85], [-5.38, 1.28, 38.01], [-4.09, 6.3, 38.01], [-3.17, 5.41, 35.65], [-2.55, -1.45, 35.73], [-4.43, 0.36, 35.73], [-3.49, -0.55, 33.45], [-5.37, 1.26, 33.45], [-4.11, 6.31, 33.45], [-3.18, 5.41, 31.21], [-2.55, -1.45, 31.2], [-4.42, 0.35, 31.21], [-3.49, -0.55, 28.99], [-5.36, 1.26, 28.95], [-4.11, 6.32, 28.93], [-5.04, -2.18, 26.81], [-2.57, -1.43, 26.66], [-4.41, 0.34, 26.66], [-7.86, 0.54, 37.85], [-1.0, 0.2, 38.01], [-5.97, -1.29, 38.01], [-5.05, -2.17, 35.65], [-6.93, -0.37, 35.73], [-2.55, 7.94, 35.73], [-7.87, 0.54, 33.45], [-0.99, 0.18, 33.45], [-5.98, -1.28, 33.45], [-5.05, -2.17, 31.21], [-6.93, -0.36, 31.2], [-2.55, 7.94, 31.2], [-7.87, 0.54, 28.99], [-0.98, 0.18, 28.94], [-5.99, -1.27, 28.93], [-3.16, 5.42, 26.81], [-6.94, -0.34, 26.65], [-2.53, 7.93, 26.66], [-6.61, -3.8, 37.85], [-2.26, 4.53, 38.01], [-7.22, 3.05, 38.01], [-6.3, 2.16, 35.65], [-5.68, -4.7, 35.73], [-1.3, 3.61, 35.73], [-6.62, -3.8, 33.45], [-2.25, 4.52, 33.45], [-7.24, 3.06, 33.45], [-6.3, 2.16, 31.21], [-5.68, -4.69, 31.2], [-1.29, 3.6, 31.2], [-6.61, -3.8, 28.99], [-2.23, 4.51, 28.93], [-7.24, 3.07, 28.94], [-1.93, 1.08, 26.81], [-5.7, -4.68, 26.66], [-1.27, 3.59, 26.64]], "relaxed_positions_A": [[-4.99, -2.89, 6.79], [-3.74, -3.61, 6.79], [-3.76, -3.62, 10.11], [-5.01, -2.9, 10.11], [-5.0, -2.89, 13.48], [-3.75, -3.61, 13.48], [-3.75, -3.61, 16.71], [-5.0, -2.89, 16.71], [-5.01, -2.89, 19.99], [-3.76, -3.61, 19.99], [-3.77, -3.62, 23.25], [-5.02, -2.89, 23.28], [-6.24, -0.72, 6.79], [-4.99, -1.44, 6.79], [-5.01, -1.45, 10.11], [-6.27, -0.73, 10.11], [-6.26, -0.72, 13.48], [-5.0, -1.44, 13.48], [-5.0, -1.44, 16.71], [-6.26, -0.72, 16.71], [-6.27, -0.72, 19.99], [-5.01, -1.44, 19.99], [-5.02, -1.44, 23.25], [-6.28, -0.73, 23.26], [-7.49, 1.44, 6.79], [-6.24, 0.72, 6.79], [-6.27, 0.71, 10.11], [-7.52, 1.44, 10.11], [-7.51, 1.44, 13.48], [-6.26, 0.72, 13.48], [-6.26, 0.72, 16.71], [-7.51, 1.44, 16.71], [-7.52, 1.45, 19.99], [-6.26, 0.72, 19.99], [-6.28, 0.72, 23.25], [-7.53, 1.44, 23.23], [-3.74, -0.72, 6.79], [-2.49, -1.44, 6.79], [-2.51, -1.45, 10.11], [-3.76, -0.73, 10.11], [-3.75, -0.72, 13.48], [-2.5, -1.44, 13.48], [-2.5, -1.44, 16.71], [-3.75, -0.72, 16.71], [-3.76, -0.72, 19.99], [-2.51, -1.44, 19.99], [-2.52, -1.45, 23.23], [-3.77, -0.73, 23.21], [-4.99, 1.44, 6.79], [-3.74, 0.72, 6.79], [-3.76, 0.71, 10.11], [-5.01, 1.44, 10.11], [-5.0, 1.44, 13.48], [-3.75, 0.72, 13.48], [-3.75, 0.72, 16.71], [-5.0, 1.44, 16.71], [-5.01, 1.45, 19.99], [-3.76, 0.72, 19.99], [-3.77, 0.72, 23.25], [-5.02, 1.44, 23.25], [-6.24, 3.61, 6.79], [-4.99, 2.89, 6.79], [-5.01, 2.88, 10.11], [-6.27, 3.6, 10.11], [-6.26, 3.61, 13.48], [-5.0, 2.89, 13.48], [-5.0, 2.89, 16.71], [-6.26, 3.61, 16.71], [-6.27, 3.61, 19.99], [-5.01, 2.89, 19.99], [-5.02, 2.88, 23.25], [-6.27, 3.61, 23.23], [-2.49, 1.44, 6.79], [-1.23, 0.72, 6.79], [-1.26, 0.71, 10.11], [-2.51, 1.44, 10.11], [-2.5, 1.44, 13.48], [-1.25, 0.72, 13.48], [-1.25, 0.72, 16.71], [-2.5, 1.44, 16.71], [-2.51, 1.45, 19.99], [-1.26, 0.72, 19.99], [-1.27, 0.72, 23.26], [-2.52, 1.44, 23.28], [-3.74, 3.61, 6.79], [-2.49, 2.89, 6.79], [-2.51, 2.88, 10.11], [-3.76, 3.6, 10.11], [-3.75, 3.61, 13.48], [-2.5, 2.89, 13.48], [-2.5, 2.89, 16.71], [-3.75, 3.61, 16.71], [-3.76, 3.61, 19.99], [-2.51, 2.89, 20.0], [-2.52, 2.89, 23.27], [-3.77, 3.61, 23.24], [-4.99, 5.78, 6.79], [-3.74, 5.06, 6.79], [-3.76, 5.05, 10.11], [-5.01, 5.77, 10.11], [-5.0, 5.78, 13.48], [-3.75, 5.06, 13.48], [-3.75, 5.06, 16.71], [-5.0, 5.78, 16.71], [-5.01, 5.78, 19.99], [-3.76, 5.06, 19.99], [-3.78, 5.05, 23.25], [-5.03, 5.78, 23.23], [-6.24, -5.06, 6.79], [-7.49, 2.89, 6.79], [-7.52, 2.88, 10.11], [-6.27, -5.07, 10.11], [-6.26, -5.06, 13.48], [-7.51, 2.89, 13.48], [-7.51, 2.89, 16.71], [-6.26, -5.06, 16.71], [-6.27, -5.06, 19.99], [-7.52, 2.89, 19.99], [-7.53, 2.89, 23.24], [-6.27, -5.06, 23.25], [-1.23, 3.61, 6.79], [-6.24, -3.61, 6.79], [-6.27, -3.62, 10.11], [-1.26, 3.6, 10.11], [-1.25, 3.61, 13.48], [-6.26, -3.61, 13.48], [-6.26, -3.61, 16.71], [-1.25, 3.61, 16.71], [-1.26, 3.61, 20.0], [-6.27, -3.61, 19.99], [-6.28, -3.62, 23.28], [-1.27, 3.61, 23.27], [-2.49, 5.78, 6.79], [-7.49, -1.44, 6.79], [-7.52, -1.45, 10.11], [-2.51, 5.77, 10.11], [-2.5, 5.78, 13.48], [-7.51, -1.44, 13.48], [-7.51, -1.44, 16.71], [-2.5, 5.78, 16.71], [-2.51, 5.78, 19.99], [-7.52, -1.44, 20.0], [-7.53, -1.45, 23.27], [-2.52, 5.77, 23.27], [-1.23, -0.72, 6.79], [-2.49, 7.22, 6.79], [-2.51, 7.21, 10.11], [-1.26, -0.73, 10.11], [-1.25, -0.72, 13.48], [-2.5, 7.22, 13.48], [-2.5, 7.22, 16.71], [-1.25, -0.72, 16.71], [-1.26, -0.72, 19.99], [-2.51, 7.22, 19.99], [-2.52, 7.22, 23.25], [-1.27, -0.73, 23.24], [-4.73, 3.79, 37.94], [-4.13, -3.05, 38.1], [-2.84, 1.97, 38.1], [-1.92, 1.08, 35.74], [-3.8, 2.89, 35.81], [-5.67, 4.69, 35.81], [-4.74, 3.79, 33.54], [-4.12, -3.07, 33.54], [-2.85, 1.98, 33.54], [-1.92, 1.08, 31.28], [-3.8, 2.89, 31.27], [-5.67, 4.69, 31.27], [-4.73, 3.79, 29.04], [-4.11, -3.07, 28.98], [-2.86, 1.98, 28.98], [-6.3, 2.17, 26.85], [-3.83, 2.95, 26.69], [-5.64, 4.65, 26.7], [-3.48, -0.54, 37.94], [-5.38, 1.28, 38.1], [-4.09, 6.3, 38.1], [-3.17, 5.42, 35.74], [-2.55, -1.44, 35.81], [-4.42, 0.36, 35.81], [-3.49, -0.54, 33.54], [-5.37, 1.27, 33.54], [-4.1, 6.31, 33.54], [-3.17, 5.42, 31.28], [-2.55, -1.45, 31.27], [-4.42, 0.36, 31.27], [-3.49, -0.55, 29.04], [-5.37, 1.27, 28.98], [-4.11, 6.31, 28.98], [-5.05, -2.18, 26.85], [-2.58, -1.4, 26.7], [-4.4, 0.3, 26.7], [-7.86, 0.54, 37.94], [-1.0, 0.2, 38.1], [-5.96, -1.28, 38.1], [-5.05, -2.17, 35.74], [-6.92, -0.36, 35.81], [-2.54, 7.94, 35.81], [-7.86, 0.54, 33.54], [-0.99, 0.19, 33.54], [-5.98, -1.27, 33.54], [-5.05, -2.17, 31.28], [-6.93, -0.36, 31.27], [-2.55, 7.94, 31.27], [-7.86, 0.54, 29.04], [-0.99, 0.18, 28.98], [-5.98, -1.27, 28.98], [-3.16, 5.43, 26.85], [-6.95, -0.31, 26.7], [-2.52, 7.9, 26.7], [-6.61, -3.79, 37.94], [-2.25, 4.53, 38.1], [-7.21, 3.05, 38.1], [-6.3, 2.17, 35.74], [-5.67, -4.7, 35.81], [-1.29, 3.61, 35.81], [-6.61, -3.79, 33.54], [-2.24, 4.52, 33.54], [-7.23, 3.06, 33.54], [-6.3, 2.17, 31.28], [-5.68, -4.7, 31.27], [-1.3, 3.61, 31.27], [-6.61, -3.8, 29.04], [-2.24, 4.52, 28.98], [-7.24, 3.06, 28.98], [-1.93, 1.08, 26.85], [-5.71, -4.66, 26.7], [-1.27, 3.56, 26.69]], "largest_force_eV_per_A": 0.046}, "run_times": ["structure search with the learned potential PET-MAD and D3 (228 atoms): 800 s on 16 vCPUs (AMD EPYC).", "r²SCAN+rVV10 potentials and edges of a bulk crystal in our DFT code (4 atoms): 3 s on 16 vCPUs (AMD EPYC).", "HSE06 band edges of a bulk crystal in our DFT code (4 atoms): 4 s on 16 vCPUs (AMD EPYC).", "r²SCAN+rVV10 relaxation of a slab in our DFT code, 3 runs (72 to 228 atoms): 53 to 287 s each on 16 vCPUs (AMD EPYC, Intel Xeon).", "r²SCAN+rVV10 single point of a slab in our DFT code, 3 runs (72 to 228 atoms): 64 to 284 s each on 16 vCPUs (Intel Xeon)."]}